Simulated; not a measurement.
{"formula": "MgZrPt", "space_group": "Pnma", "property": "plasma frequency and Fermi velocity", "method": {"name": "r²SCAN", "program": "The DFT code and BoltzTraP2 26.3.1", "known_error": "In our tests on 28 metals, its plasma frequencies missed the measured ones by 13% in the median and were mostly too high, most of all in the magnets Fe and FeSn, at 1.7 and 2.6 times the measured."}, "notes": ["BoltzTraP2 interpolated the bands from 1074 irreducible k-points. The sums over the Fermi surface are at 300 K, without spin–orbit coupling. The plasma frequency is Drude's, unscreened. All electrons are taken to have one mean free path λ, which isn't calculated. Correlations that make electrons heavier are left out."], "caution": "The crystal's structure or ground state is in some doubt; see the notes after the results.", "structure": {"cell": {"a": 6.009, "b": 4.665, "c": 8.216}, "sites": [["Mg", "4c", 0.0153, 0.25, 0.215], ["Zr", "4c", 0.1875, 0.25, 0.5825], ["Pt", "4c", 0.2426, 0.25, 0.9153]], "relaxed_in": "r²SCAN", "starting_structure": "a guess, made by putting other elements into another crystal's structure, and relaxing or resizing it with learned potentials"}, "values": {"plasma_frequency_eV": 3.24, "rms_fermi_velocity_1e5_m_per_s": 3.83, "resistivity_times_mean_free_path_1e-16_ohm_m2": 19.2, "lowest_plasma_frequency_eV": 3.07, "highest_plasma_frequency_eV": 3.55, "resistivity_times_mean_free_path_along_best_axis_1e-16_ohm_m2": 15.9, "resistivity_times_mean_free_path_along_worst_axis_1e-16_ohm_m2": 22.0}, "ground_state": {"method": "r²SCAN", "program": "dft", "energy_above_hull_meV_per_atom": 0, "magnetic_order": "none"}, "notes_on_the_results": {"notes": ["The plasma frequency is 3.55 eV along b, 3.08 along c and 3.07 along a, with a root mean square of 3.24. On their own k-mesh, these sums have 0.52 states per eV and atom at the Fermi level.", "The resistivity times λ is 15.9 × 10⁻¹⁶ Ω m² along b, 20.8 along c and 22.0 along a, with a harmonic mean of 19.2.", "The remaining notes are on the crystal's structure and ground state.", "Learned potentials relaxed some other structures of this formula and put them higher, and DFT didn't calculate them, so one may still be lower."]}, "run_times": {"this_property": ["r²SCAN single point with band energies, 7 runs (12 atoms, 200 k-points): from 11 s (bands at 72 k-points) to 64 s (bands at 1,074 k-points) on 16 vCPUs, summing to 2.5 min.", "BoltzTraP2, band interpolation and Boltzmann transport, 4 runs (12 atoms): from 3 s (6 bands, 168 irreducible k-points) to 7 s (8 bands, 1,074 irreducible k-points) on 4 vCPUs (AMD EPYC), summing to 17 s.", "Together these used 41 vCPU-minutes."]}}